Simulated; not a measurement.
{"material": "Pn-3m SiC₂N₄(111) on P-3m1 HfS₂(0001)", "family": "junctions of semiconductors and insulators", "design": {"substrate": "HfS2", "film": "SiC2N4", "fit": 1}, "method": "One abrupt interface between two stoichiometric slabs in vacuum, at 0 K, with the film strained to the substrate. Each crystal was relaxed beforehand in r²SCAN+rVV10 in VASP. The learned potential PET-MAD ranked its faces and endings, and with D3 chose the arrangement, and but for a ferromagnet set the film's thinning and inner displacements and each slab's far face, which DFT holds as they are. r²SCAN+rVV10 in our DFT code (PAW, 480 eV, dipole correction) relaxed up to 6 Å on each side of the interface, and the same atoms of each slab alone, for up to three pairs of endings. The values are those of the pair with the highest work of separation less what its two cuts cost in the potential. Band edges are those of the unstrained bulk crystals in HSE06, plus any spin–orbit shift from r²SCAN in VASP, lined up by the atoms' potentials in each slab's middle, and followed to the interface along any field there.", "check_against_measurements": {"summary": "The valence offsets were compared with published measurements on 103 pairs, whatever face was measured, and the conduction offsets on 40, many of them derived from measured gaps. They were 0.91 and 0.93 eV off (root mean square). Half of the valence offsets were within 0.38 eV, but 19 missed by over 1 eV, and the worst by 3.9 eV. Sorted afterwards, those with a face that is said to be made neutral by a partly filled plane, or with a warning of a field, did no better than predicting no change, and those with a gap of over 6 eV were about 1.2 eV off. The work and the dipole are unchecked. About a fifth of the library was added after this comparison: most of its magnets, ordered alloys and semimetals, every crystal of over 24 atoms, and those with Pr, Nd or a noble gas.", "properties": {"valence offset": {"bar": "missed, with a mean error in a change of 0.92 eV, against a bar of 0.35 and 1.76 for predicting no change", "least_change_taken_as_resolved": "0.95 eV"}, "conduction offset": {"bar": "missed, with a mean error in a change of 0.70 eV, against a bar of 0.35 and 1.42 for predicting no change", "least_change_taken_as_resolved": "0.95 eV"}}}, "warnings": ["Nothing tests whether the two crystals would react, or whether this interface could be grown. Other faces, endings or oxygen contents can give very different values."], "caution": "Some of these results are doubtful; see the notes after them.", "substrate": {"formula": "HfS2", "space_group": "P-3m1", "lattice_lengths_A": [3.63, 3.63, 5.885], "face": "(0001)", "cells_in_the_ending": 1, "outer_planes_before_relaxing": "S, Hf at 1.4 Å, S at 2.9 Å", "hse06_gap_eV": 1.85, "spin_orbit_coupling_included": true, "bare_ionisation_energy_eV": 6.81, "bare_electron_affinity_eV": 4.96}, "film": {"formula": "SiC2N4", "space_group": "Pn-3m", "lattice_lengths_A": [6.639, 6.639, 6.639], "face": "(111)", "cells_in_the_ending": 1, "outer_planes_before_relaxing": "SiN, N₃ at 0.8 Å, C₄ at 1.2 Å, N₃ at 1.6 Å", "hse06_gap_eV": 5.56, "spin_orbit_coupling_included": false, "bare_ionisation_energy_eV": 6.83, "bare_electron_affinity_eV": 1.27}, "fit": "1 cell of SiC₂N₄(111) on 7 of HfS₂(0001), with [01-1] along [5-4-10], in 79.9 Å² and 154 atoms; the film is strained by +2.3% and +2.3% in the plane and −3.6% along its normal", "values": {"valence_offset_eV": -0.74, "conduction_offset_eV": 2.97, "work_of_separation_J_per_m2": 0.67, "shortest_distance_across_A": 2.05, "interface_dipole_eV": -0.72, "alignment": "straddling (type I), with the lower conduction edge in HfS₂ and the higher valence edge in HfS₂"}, "standard_errors": {}, "definitions": {"valence_offset_eV": "The film's valence edge less the substrate's.", "conduction_offset_eV": "The film's conduction edge less the substrate's.", "work_of_separation_J_per_m2": "The energy to part the interface into two relaxed slabs, with the film still strained.", "shortest_distance_across_A": "The shortest distance between an atom of the substrate and one of the film.", "interface_dipole_eV": "How far joining raises the film's levels against the substrate's, from where a common vacuum level puts them."}, "search": ["the learned potential PET-MAD, with D3's dispersion, relaxed 32 placings, and has a work of separation of 0.73 J/m² for this one", "HfS₂ ends, before relaxing and in one cell of its face, in S, Hf at 1.4 Å, S at 2.9 Å", "SiC₂N₄ ends, before relaxing and in one cell of its face, in SiN, N₃ at 0.8 Å, C₄ at 1.2 Å, N₃ at 1.6 Å"], "other_endings": [], "bonding": "shortest distance across 2.05 Å (N–Hf, the film's atom first); contacts within 1.17 times their covalent radii and 0.7 Å of both atoms' shortest: N–Hf 1.3 per nm² at 2.05 Å, Si–S 1.3 per nm² at 2.20 Å", "structure": {"cell_A": [[-1.815, 9.431, 0.0], [-7.26, -6.287, 0.0], [0.0, 0.0, 53.76]], "symbols": "S Hf S S Hf S S Hf S S Hf S S Hf S S Hf S S Hf S S Hf S S Hf S S Hf S S Hf S S Hf S S Hf S S Hf S S Hf S S Hf S S Hf S S Hf S S Hf S S Hf S S Hf S S Hf S S Hf S S Hf S S Hf S S Hf S S Hf S S Hf S N Si N N N C C C C N N N Si N N Si N N N C C C C N N N Si N N Si N N N C C C C N N N Si N N Si N N N C C C C N N N Si N N Si N N N C C C C N N N Si N", "substrate_atoms": 84, "positions_from_the_learned_potential_A": [[-3.63, -2.1, 7.37], [-5.45, -3.16, 8.81], [-5.45, -1.06, 10.24], [-3.63, -2.1, 13.25], [-5.44, -3.14, 14.69], [-5.44, -1.05, 16.13], [-3.63, -2.1, 19.14], [-5.44, -3.14, 20.58], [-5.44, -1.05, 22.01], [-3.42, -2.18, 25.22], [-5.35, -3.1, 26.34], [-5.4, -1.04, 27.8], [-5.45, 1.04, 7.37], [-7.27, -0.01, 8.81], [-7.26, 2.09, 10.24], [-5.44, 1.05, 13.25], [-7.26, 0.0, 14.69], [-7.26, 2.1, 16.13], [-5.44, 1.05, 19.14], [-7.26, 0.0, 20.58], [-7.26, 2.1, 22.01], [-5.45, 1.05, 24.93], [-7.25, -0.03, 26.37], [-7.28, 2.05, 27.8], [-1.82, 1.04, 7.37], [-3.64, -0.01, 8.81], [-3.63, 2.09, 10.24], [-1.81, 1.05, 13.25], [-3.63, 0.0, 14.69], [-3.63, 2.1, 16.13], [-1.81, 1.05, 19.14], [-3.63, 0.0, 20.58], [-3.63, 2.1, 22.01], [-1.78, 1.08, 24.95], [-3.62, 0.03, 26.36], [-3.66, 2.13, 27.8], [-3.63, 4.18, 7.37], [-5.45, 3.13, 8.81], [-5.45, 5.23, 10.24], [-3.63, 4.19, 13.25], [-5.44, 3.14, 14.69], [-5.44, 5.24, 16.13], [-3.63, 4.19, 19.14], [-5.44, 3.14, 20.58], [-5.44, 5.24, 22.01], [-3.67, 4.42, 25.22], [-5.48, 3.14, 26.36], [-5.75, 5.08, 27.97], [-7.26, 4.18, 7.37], [-1.82, 9.42, 8.81], [-7.26, -4.2, 10.24], [-7.26, 4.19, 13.25], [0.0, 0.0, 14.69], [-7.26, -4.19, 16.13], [-7.26, 4.19, 19.14], [0.0, 0.0, 20.58], [-7.26, -4.19, 22.01], [-7.31, 4.21, 24.95], [-1.82, 9.33, 26.34], [-7.26, -4.19, 27.87], [-7.26, -2.1, 7.37], [-1.82, 3.13, 8.81], [-1.82, 5.23, 10.24], [-7.26, -2.1, 13.25], [-1.81, 3.14, 14.69], [-1.81, 5.24, 16.13], [-7.26, -2.1, 19.14], [-1.81, 3.14, 20.58], [-1.81, 5.24, 22.01], [-7.25, -2.14, 24.96], [-1.91, 3.2, 26.34], [-1.52, 5.06, 27.97], [-1.82, 7.33, 7.37], [-3.64, 6.27, 8.81], [-1.82, -1.06, 10.24], [-1.81, 7.33, 13.25], [-3.63, 6.29, 14.69], [-1.81, -1.05, 16.13], [-1.81, 7.33, 19.14], [-3.63, 6.29, 20.58], [-1.81, -1.05, 22.01], [-2.0, 7.19, 25.22], [-3.63, 6.29, 27.32], [-1.81, -0.7, 27.97], [-6.14, 0.86, 46.39], [-0.48, 2.23, 44.77], [-6.12, -4.23, 44.77], [-1.41, 0.89, 44.89], [-1.17, 3.69, 44.97], [-5.72, 0.94, 45.27], [-4.95, -3.84, 44.77], [-1.63, -0.32, 44.91], [-2.09, 4.48, 45.11], [-5.63, 5.92, 44.81], [-1.95, -1.45, 45.0], [-2.93, 5.31, 45.29], [-4.01, 6.37, 44.46], [-5.2, 1.05, 44.12], [-3.63, 6.25, 42.86], [-5.42, 1.02, 42.48], [-3.86, 1.21, 41.81], [-6.08, -0.45, 41.9], [-6.42, 2.29, 41.9], [-3.63, 6.25, 41.65], [-2.72, 1.55, 41.65], [-6.34, -1.6, 41.66], [-7.26, 3.11, 41.64], [-1.59, 1.88, 41.37], [-6.6, -2.75, 41.38], [-8.11, 3.92, 41.37], [-7.25, -4.22, 40.84], [-3.63, 6.25, 40.45], [-7.26, -4.22, 39.16], [-3.62, 6.26, 38.77], [-2.03, 6.44, 38.22], [-4.26, 4.79, 38.23], [-2.76, -1.88, 38.23], [-7.26, -4.23, 37.96], [-8.16, 0.5, 37.95], [-4.52, 3.64, 37.96], [-3.63, -1.08, 37.95], [-7.03, 0.84, 37.68], [-4.78, 2.49, 37.68], [-4.48, -0.27, 37.67], [-5.44, 1.02, 37.14], [-7.26, -4.23, 36.75], [-5.45, 1.02, 35.46], [-7.25, -4.22, 35.08], [-5.66, -4.04, 34.53], [-0.63, 0.59, 34.54], [-0.95, 3.36, 34.53], [-5.45, 1.01, 34.26], [-4.53, -3.69, 34.26], [-0.89, -0.55, 34.27], [-1.81, 4.16, 34.26], [-5.21, 6.07, 34.02], [-2.99, 7.73, 34.02], [-2.66, 4.97, 34.01], [-3.62, 6.26, 33.46], [-5.45, 1.02, 33.07], [-3.63, 6.26, 31.78], [-5.45, 1.03, 31.4], [-3.85, 1.09, 30.87], [-6.21, -0.39, 30.87], [-6.32, 2.39, 30.88], [-3.63, 6.28, 30.58], [-2.73, 1.49, 30.71], [-6.43, -1.56, 30.72], [-7.22, 3.17, 30.72], [-1.6, 1.89, 30.56], [-6.64, -2.74, 30.57], [-8.13, 3.94, 30.56], [-7.27, -4.21, 30.07], [-3.63, 6.3, 29.37]], "relaxed_positions_A": [[-3.63, -2.1, 7.37], [-5.45, -3.16, 8.81], [-5.45, -1.06, 10.24], [-3.63, -2.1, 13.25], [-5.44, -3.14, 14.69], [-5.44, -1.05, 16.13], [-3.63, -2.1, 19.14], [-5.44, -3.14, 20.58], [-5.44, -1.05, 22.01], [-3.43, -2.17, 25.21], [-5.35, -3.1, 26.34], [-5.4, -1.04, 27.8], [-5.45, 1.04, 7.37], [-7.27, -0.01, 8.81], [-7.26, 2.09, 10.24], [-5.44, 1.05, 13.25], [-7.26, 0.0, 14.69], [-7.26, 2.1, 16.13], [-5.44, 1.05, 19.14], [-7.26, 0.0, 20.58], [-7.26, 2.1, 22.01], [-5.45, 1.04, 24.93], [-7.25, -0.03, 26.37], [-7.28, 2.05, 27.81], [-1.82, 1.04, 7.37], [-3.64, -0.01, 8.81], [-3.63, 2.09, 10.24], [-1.81, 1.05, 13.25], [-3.63, 0.0, 14.69], [-3.63, 2.1, 16.13], [-1.81, 1.05, 19.14], [-3.63, 0.0, 20.58], [-3.63, 2.1, 22.01], [-1.78, 1.08, 24.95], [-3.62, 0.02, 26.37], [-3.66, 2.13, 27.8], [-3.63, 4.18, 7.37], [-5.45, 3.13, 8.81], [-5.45, 5.23, 10.24], [-3.63, 4.19, 13.25], [-5.44, 3.14, 14.69], [-5.44, 5.24, 16.13], [-3.63, 4.19, 19.14], [-5.44, 3.14, 20.58], [-5.44, 5.24, 22.01], [-3.68, 4.41, 25.21], [-5.48, 3.14, 26.37], [-5.76, 5.07, 27.97], [-7.26, 4.18, 7.37], [-1.82, 9.42, 8.81], [-7.26, -4.2, 10.24], [-7.26, 4.19, 13.25], [0.0, 0.0, 14.69], [-7.26, -4.19, 16.13], [-7.26, 4.19, 19.14], [0.0, 0.0, 20.58], [-7.26, -4.19, 22.01], [-7.31, 4.21, 24.96], [-1.83, 9.32, 26.34], [-7.26, -4.2, 27.87], [-7.26, -2.1, 7.37], [-1.82, 3.13, 8.81], [-1.82, 5.23, 10.24], [-7.26, -2.1, 13.25], [-1.81, 3.14, 14.69], [-1.81, 5.24, 16.13], [-7.26, -2.1, 19.14], [-1.81, 3.14, 20.58], [-1.81, 5.24, 22.01], [-7.25, -2.15, 24.96], [-1.9, 3.21, 26.34], [-1.52, 5.05, 27.97], [-1.82, 7.33, 7.37], [-3.64, 6.27, 8.81], [-1.82, -1.06, 10.24], [-1.81, 7.33, 13.25], [-3.63, 6.29, 14.69], [-1.81, -1.05, 16.13], [-1.81, 7.33, 19.14], [-3.63, 6.29, 20.58], [-1.81, -1.05, 22.01], [-1.98, 7.19, 25.21], [-3.63, 6.28, 27.34], [-1.81, -0.7, 27.97], [-6.14, 0.87, 46.4], [-0.48, 2.24, 44.79], [-6.12, -4.22, 44.79], [-1.41, 0.9, 44.9], [-1.16, 3.7, 44.99], [-5.72, 0.94, 45.29], [-4.95, -3.83, 44.78], [-1.63, -0.31, 44.92], [-2.09, 4.49, 45.12], [-5.63, 5.93, 44.82], [-1.95, -1.44, 45.01], [-2.93, 5.32, 45.31], [-4.01, 6.38, 44.48], [-5.2, 1.06, 44.13], [-3.62, 6.25, 42.87], [-5.42, 1.03, 42.5], [-3.86, 1.21, 41.82], [-6.08, -0.44, 41.91], [-6.41, 2.3, 41.91], [-3.63, 6.26, 41.67], [-2.71, 1.55, 41.66], [-6.34, -1.59, 41.67], [-7.25, 3.12, 41.66], [-1.59, 1.89, 41.39], [-6.6, -2.74, 41.39], [-8.11, 3.93, 41.38], [-7.25, -4.21, 40.85], [-3.62, 6.26, 40.46], [-7.26, -4.21, 39.17], [-3.62, 6.27, 38.79], [-2.03, 6.45, 38.24], [-4.26, 4.79, 38.25], [-2.76, -1.87, 38.24], [-7.26, -4.22, 37.97], [-8.16, 0.51, 37.97], [-4.52, 3.65, 37.98], [-3.62, -1.07, 37.97], [-7.03, 0.84, 37.7], [-4.78, 2.5, 37.7], [-4.48, -0.26, 37.69], [-5.44, 1.03, 37.16], [-7.25, -4.22, 36.77], [-5.44, 1.02, 35.48], [-7.25, -4.21, 35.09], [-5.66, -4.03, 34.54], [-0.63, 0.6, 34.56], [-0.95, 3.37, 34.55], [-5.44, 1.02, 34.28], [-4.53, -3.68, 34.28], [-0.89, -0.54, 34.28], [-1.81, 4.17, 34.27], [-5.2, 6.07, 34.04], [-3.0, 7.74, 34.05], [-2.66, 4.99, 34.03], [-3.62, 6.27, 33.47], [-5.45, 1.02, 33.08], [-3.62, 6.28, 31.8], [-5.45, 1.03, 31.41], [-3.85, 1.07, 30.87], [-6.23, -0.37, 30.88], [-6.29, 2.4, 30.89], [-3.63, 6.28, 30.59], [-2.72, 1.43, 30.72], [-6.48, -1.53, 30.73], [-7.17, 3.21, 30.73], [-1.57, 1.77, 30.58], [-6.76, -2.7, 30.59], [-8.04, 4.03, 30.58], [-7.27, -4.2, 30.06], [-3.63, 6.28, 29.39]], "largest_force_eV_per_A": 0.036}, "notes_on_the_results": {"warnings": ["The slab of SiC₂N₄ carries a field, by which its levels are put 0.32 eV higher at the interface than in its middle. The values are less sure for that.", "Alone, the slab of SiC₂N₄ has states deep in its gap, as a face that isn't fully reconstructed does. Its bare levels, the dipole and the work may therefore be far from a real surface's."]}, "run_times": ["structure search with the learned potential PET-MAD and D3 (154 atoms): 641 s on 16 vCPUs (AMD EPYC).", "r²SCAN+rVV10 potentials and edges of a bulk crystal in our DFT code, 2 runs (3 to 14 atoms): 5 s each on 16 vCPUs (AMD EPYC).", "HSE06 band edges of a bulk crystal in our DFT code, 2 runs (3 to 14 atoms): 7 to 8 s each on 16 vCPUs (AMD EPYC).", "r²SCAN+rVV10 relaxation of a slab in our DFT code, 3 runs (70 to 154 atoms): 29 to 259 s each on 16 vCPUs (AMD EPYC, Intel Xeon).", "r²SCAN+rVV10 single point of a slab in our DFT code, 3 runs (70 to 154 atoms): 33 to 510 s each on 16 vCPUs (AMD EPYC, Intel Xeon)."]}